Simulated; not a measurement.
{"material": "Pnma PtSi(011) on C2/c Ta₂O₅(100)", "family": "metals on semiconductors and insulators", "design": {"substrate": "Ta2O5", "film": "PtSi", "fit": 1}, "method": "One abrupt interface between two stoichiometric slabs in vacuum, at 0 K, with the film strained to the substrate. Indices are on the axes of each space group's standard setting. Each crystal was relaxed beforehand in r²SCAN+rVV10 in VASP. The learned potential PET-MAD ranked its faces and endings, and with D3 chose the arrangement, and but for magnetic metals and some other magnets set the film's thinning and inner displacements and each slab's far face, which DFT holds as they are. r²SCAN+rVV10 in our DFT code (PAW, 480 eV, dipole correction) relaxed up to 6 Å on each side of the interface, and the same atoms of each slab alone, for up to three pairs of endings. The values are those of the pair with the highest work of separation less the cost of its two cuts, which is the potential's less what the bare slabs gain in DFT. Band edges are those of the unstrained bulk crystals in HSE06, plus any spin–orbit shift from r²SCAN in VASP, lined up by the atoms' potentials in each slab's middle, and followed to the interface along any field there.", "check_against_measurements": {"summary": "The barriers were compared with published measurements on 249 pairs, whatever face was measured and with a pair's two barriers related by its measured gap, and were 0.45 eV off for electrons and 0.53 for holes (root mean square), with the largest misses on wide gaps. Their differences between two substrates under one metal beat predicting none, though for electrons only narrowly without the gaps of over 5 eV, but those between two metals on one substrate didn't: they were 0.44 eV off against 0.38, though 70% of those measured at 0.2 eV or more had the right sign. The works were compared with those of 62 pairs, mostly from liquid drops on ceramics or glass and then raised by 28% (the median by which the solid metals' calculated surface energies exceed their liquids' measured surface tensions), and were 0.76 J/m² too high on average, most of all on nitrides, SiC and diamond, and their differences were worse than predicting none (1.04 against 0.54 J/m²). The dipole is unchecked. Where two metals' barriers were calculated to differ by 0.65 eV or more, the measured difference was typically a third of that, so a ranking of metals is the calculation's, and may not hold in real contacts. The 25 electron barriers that were calculated at 0.6 eV or less, with 1.5 eV or more for holes, were 0.5 eV too low on average. About a fifth of the library was added after this comparison: most of its magnets, ordered alloys and semimetals, every crystal of over 24 atoms, and those with Pr, Nd or a noble gas. Eleven electron barriers with those metals, seven of them Cr's, were then 0.77 eV off, or 0.43 without Cr on BN, which was 2.2 eV too low. Three more were stopped unfinished.", "properties": {"electron barrier": {"bar": "missed, with an error in a change of substrate of 0.63 eV, against a bar of 0.40 and 1.31 for predicting no change", "least_change_taken_as_resolved": "0.65 eV"}, "hole barrier": {"bar": "missed, with an error in a change of substrate of 0.80 eV, against a bar of 0.40 and 1.71 for predicting no change", "least_change_taken_as_resolved": "0.8 eV"}}, "failed": {"a barrier's change between two metals on one substrate": "an error of 0.44 eV, against a bar of 0.40 and 0.38 for predicting no change", "work of separation": "an error in a change of 1.04 J/m², against a bar of 0.45 and 0.54 for predicting no change"}}, "known_limit": "Against measurements of liquid metals on crystals with a gap, this method's works of separation did worse than predicting no change. They are those of ideal, clean faces, and can be many times the measured ones, above all on diamond, SiC and nitrides. Our DFT code often warns that a k-mesh, which is shifted off Γ, lacks the crystal's symmetry. For 107 bulk crystals with that warning, the HSE06 gaps were within 0.1 eV of VASP's. Its effect on the slabs is untested.", "warnings": ["This is the B form of Ta₂O₅, which is made under pressure, and not the form of usual films.", "Nothing tests how far the two crystals would react in time, or whether this interface could be grown. Other faces, endings or oxygen contents can give very different values."], "caution": "Some of these results are doubtful; see the notes after them.", "substrate": {"formula": "Ta2O5", "space_group": "C2/c", "lattice_lengths_A": [12.798, 4.838, 5.511], "face": "(100)", "cells_in_the_ending": 1, "outer_planes_before_relaxing": "O₂, Ta₂ at 0.8 Å, O₂ at 1.2 Å, O₂ at 2.5 Å", "on_the_relaxed_bare_face": "each element's outermost atom lies at a depth of 0.0 Å for O and 0.9 Å for Ta", "hse06_gap_eV": 4.69, "r2scan_rvv10_gap_without_spin_orbit_coupling_eV": 3.68, "spin_orbit_coupling_included": true, "bare_ionisation_energy_eV": 8.86, "bare_electron_affinity_eV": 4.17}, "film": {"formula": "PtSi", "space_group": "Pnma", "lattice_lengths_A": [5.611, 3.606, 5.932], "face": "(011)", "cells_in_the_ending": 1, "outer_planes_before_relaxing": "Si₂, Pt₂ at 0.9 Å, Pt₂ at 1.2 Å, Si₂ at 2.1 Å", "on_the_relaxed_bare_face": "each element's outermost atom lies at a depth of 0.0 Å for Si and 0.9 Å for Pt", "note": "The lattice lengths are the unstrained crystal's, and the bare levels the strained film's.", "bare_work_function_eV": 5.05}, "fit": "2 cells of PtSi(011) on 3 of Ta₂O₅(100), with [100] along [001], in 80.0 Å² and 190 atoms; the film is strained by +4.5% and −1.8% in the plane and −0.9% along its normal", "values": {"electron_barrier_eV": 0.37, "hole_barrier_eV": 4.32, "work_of_separation_J_per_m2": 1.06, "shortest_distance_across_A": 1.68, "interface_dipole_eV": 0.52}, "standard_errors": {"electron_barrier_eV": 0.2, "hole_barrier_eV": 0.2, "interface_dipole_eV": 0.2}, "definitions": {"electron_barrier_eV": "The substrate's conduction edge less the Fermi level.", "hole_barrier_eV": "The Fermi level less the substrate's valence edge.", "work_of_separation_J_per_m2": "The energy to part the interface into two relaxed slabs, with the film still strained.", "shortest_distance_across_A": "The shortest distance between an atom of the substrate and one of the film.", "interface_dipole_eV": "How far joining raises the film's levels against the substrate's, from where a common vacuum level puts them.", "standard_errors": "Rough allowances for tied endings, a field in a slab, charge in r²SCAN's bands or a semimetal's gap on the k-mesh. They aren't statistical, and leave out the method's own error."}, "search": ["the learned potential PET-MAD, with D3's dispersion, relaxed 32 placings, and has a work of separation of 1.18 J/m² for this one", "Ta₂O₅ ends, before relaxing and in one cell of its face, in O₂, Ta₂ at 0.8 Å, O₂ at 1.2 Å, O₂ at 2.5 Å", "PtSi ends, before relaxing and in one cell of its face, in Si₂, Pt₂ at 0.9 Å, Pt₂ at 1.2 Å, Si₂ at 2.1 Å"], "other_endings": [], "bonding": "shortest distance across 1.68 Å (Si–O, the film's atom first); contacts within 1.17 times their covalent radii and 0.7 Å of both atoms' shortest: Si–O 3.8 per nm² at 1.68–1.73 Å, Si–Ta 1.3 per nm² at 2.72 Å, Pt–Ta 3.8 per nm² at 3.13–3.56 Å", "structure": {"cell_A": [[0.0, 5.511, 0.0], [-14.513, 0.0, 0.0], [0.0, 0.0, 44.8]], "symbols": "O O Ta Ta O O O O O O Ta Ta O O O O Ta Ta O O O O O O Ta Ta O O O O Ta Ta O O O O O O Ta Ta O O O O Ta Ta O O O O O O Ta Ta O O O O Ta Ta O O O O O O Ta Ta O O O O Ta Ta O O O O O O Ta Ta O O O O Ta Ta O O O O O O Ta Ta O O O O Ta Ta O O O O O O Ta Ta O O O O Ta Ta O O O O O O Ta Ta O O Si Si Pt Pt Pt Pt Si Si Si Si Pt Pt Pt Pt Si Si Si Si Pt Pt Pt Pt Si Si Si Si Pt Pt Pt Pt Si Si Si Si Pt Pt Pt Pt Si Si Si Si Pt Pt Pt Pt Si Si Si Si Pt Pt Pt Pt Si Si Si Si Pt Pt Pt Pt Si Si", "substrate_atoms": 126, "positions_from_the_learned_potential_A": [[-9.54, 5.14, 7.28], [-4.99, 2.39, 7.28], [-8.6, 3.65, 8.09], [-5.92, 0.89, 8.09], [-7.41, 2.12, 8.09], [-7.12, 4.88, 8.09], [-5.33, 0.99, 9.88], [-9.18, 3.74, 9.89], [-6.98, 2.86, 11.22], [-7.54, 0.11, 11.22], [-6.03, 1.34, 11.62], [-8.48, 4.09, 11.62], [-5.19, 5.05, 12.43], [-9.33, 2.29, 12.43], [-6.91, 1.22, 13.54], [-7.6, 3.98, 13.54], [-6.07, 4.94, 14.35], [-8.44, 2.19, 14.35], [-5.11, 3.41, 14.74], [-9.4, 0.66, 14.74], [-7.72, 2.55, 16.08], [-6.8, 5.3, 16.08], [-9.4, 4.44, 17.43], [-5.11, 1.68, 17.43], [-8.44, 2.91, 17.81], [-6.07, 0.15, 17.81], [-7.6, 1.12, 18.63], [-6.91, 3.88, 18.63], [-9.33, 2.8, 19.77], [-5.19, 0.04, 19.75], [-8.47, 0.97, 20.46], [-6.05, 3.73, 20.51], [-7.54, 4.97, 20.96], [-6.99, 2.22, 20.97], [-5.33, 4.13, 22.3], [-9.28, 1.32, 22.22], [-6.96, 0.4, 23.9], [-7.54, 3.13, 23.75], [-6.03, 4.21, 24.01], [-8.54, 1.52, 23.88], [-5.11, 2.65, 24.74], [-9.2, 5.41, 24.96], [-4.7, 5.14, 7.28], [-0.15, 2.39, 7.28], [-3.76, 3.65, 8.09], [-1.08, 0.89, 8.09], [-2.57, 2.12, 8.09], [-2.28, 4.88, 8.09], [-0.5, 0.99, 9.88], [-4.35, 3.74, 9.89], [-2.14, 2.86, 11.22], [-2.7, 0.11, 11.22], [-1.19, 1.34, 11.62], [-3.64, 4.09, 11.62], [-0.35, 5.05, 12.43], [-4.49, 2.29, 12.43], [-2.07, 1.22, 13.54], [-2.77, 3.98, 13.54], [-1.23, 4.94, 14.35], [-3.61, 2.19, 14.35], [-0.27, 3.41, 14.74], [-4.56, 0.66, 14.74], [-2.88, 2.55, 16.08], [-1.96, 5.3, 16.08], [-4.56, 4.44, 17.43], [-0.27, 1.68, 17.43], [-3.61, 2.91, 17.81], [-1.23, 0.15, 17.81], [-2.77, 1.12, 18.63], [-2.07, 3.88, 18.63], [-4.5, 2.8, 19.76], [-0.36, 0.05, 19.76], [-3.63, 0.97, 20.49], [-1.21, 3.74, 20.5], [-2.71, 4.97, 20.96], [-2.16, 2.23, 20.97], [-0.5, 4.13, 22.29], [-4.41, 1.33, 22.26], [-2.32, 0.26, 23.89], [-2.67, 3.01, 23.83], [-1.21, 4.18, 23.99], [-3.78, 1.49, 23.98], [-0.16, 2.8, 24.8], [-4.59, 5.34, 24.96], [-14.38, 5.14, 7.28], [-9.82, 2.39, 7.28], [-13.44, 3.65, 8.09], [-10.76, 0.89, 8.09], [-12.24, 2.12, 8.09], [-11.96, 4.88, 8.09], [-10.17, 0.99, 9.88], [-14.02, 3.74, 9.89], [-11.81, 2.86, 11.22], [-12.37, 0.11, 11.22], [-10.87, 1.34, 11.62], [-13.32, 4.09, 11.62], [-10.02, 5.05, 12.43], [-14.17, 2.29, 12.43], [-11.75, 1.22, 13.54], [-12.44, 3.98, 13.54], [-10.91, 4.94, 14.35], [-13.28, 2.19, 14.35], [-9.95, 3.41, 14.74], [-14.24, 0.66, 14.74], [-12.55, 2.55, 16.08], [-11.63, 5.3, 16.08], [-14.24, 4.44, 17.43], [-9.95, 1.68, 17.43], [-13.28, 2.91, 17.81], [-10.91, 0.15, 17.81], [-12.44, 1.12, 18.63], [-11.75, 3.88, 18.63], [-14.18, 2.8, 19.76], [-10.03, 0.03, 19.76], [-13.29, 0.99, 20.5], [-10.86, 3.76, 20.6], [-12.39, 4.98, 20.95], [-11.83, 2.24, 20.98], [-10.23, 4.17, 22.37], [-14.07, 1.33, 22.29], [-11.96, 0.3, 24.0], [-12.29, 3.02, 23.87], [-10.87, 4.15, 24.2], [-13.44, 1.5, 24.01], [-9.84, 2.61, 24.79], [-0.08, 0.11, 25.03], [-2.57, 3.0, 37.51], [-13.45, 2.21, 37.52], [-4.08, 1.23, 36.72], [-0.45, 3.98, 36.72], [-1.02, 1.26, 36.53], [-4.65, 3.94, 36.53], [-2.55, 5.01, 35.81], [-13.43, 0.2, 35.81], [-0.74, 2.94, 34.6], [-4.37, 2.26, 34.6], [-2.25, 1.22, 33.74], [-13.13, 3.97, 33.74], [-13.73, 1.2, 33.55], [-2.84, 4.0, 33.54], [-0.7, 4.96, 32.68], [-4.34, 0.23, 32.69], [-13.41, 2.95, 31.56], [-2.53, 2.27, 31.54], [-0.41, 1.23, 30.72], [-4.02, 3.98, 30.55], [-4.56, 1.23, 30.55], [-0.98, 3.98, 30.48], [-13.37, 5.03, 29.74], [-2.48, 0.2, 29.6], [-4.37, 3.06, 28.28], [-0.77, 2.21, 28.43], [-5.84, 1.27, 27.78], [-2.27, 4.08, 27.42], [-2.78, 1.28, 27.47], [-13.79, 3.91, 27.71], [-4.41, 5.16, 26.64], [-0.59, 0.2, 26.67], [-9.83, 3.0, 37.51], [-6.2, 2.21, 37.52], [-11.33, 1.23, 36.72], [-7.7, 3.98, 36.72], [-8.28, 1.26, 36.53], [-11.91, 3.94, 36.53], [-9.8, 5.01, 35.81], [-6.17, 0.2, 35.81], [-8.0, 2.94, 34.6], [-11.62, 2.26, 34.6], [-9.51, 1.22, 33.74], [-5.87, 3.97, 33.74], [-6.47, 1.2, 33.55], [-10.1, 4.0, 33.54], [-7.95, 4.96, 32.68], [-11.6, 0.23, 32.69], [-6.09, 2.97, 31.53], [-9.71, 2.25, 31.56], [-7.59, 1.24, 30.63], [-11.27, 3.95, 30.75], [-11.85, 1.22, 30.53], [-8.13, 3.98, 30.53], [-6.08, 5.05, 29.55], [-9.7, 0.19, 29.77], [-11.72, 2.92, 28.52], [-8.0, 2.13, 28.3], [-13.11, 1.11, 27.74], [-9.58, 3.91, 28.06], [-10.19, 1.15, 27.68], [-6.55, 4.1, 27.35], [-11.62, 4.82, 26.77], [-8.47, 5.29, 26.52]], "relaxed_positions_A": [[-9.54, 5.14, 7.28], [-4.99, 2.39, 7.28], [-8.6, 3.65, 8.09], [-5.92, 0.89, 8.09], [-7.41, 2.12, 8.09], [-7.12, 4.88, 8.09], [-5.33, 0.99, 9.88], [-9.18, 3.74, 9.89], [-6.98, 2.86, 11.22], [-7.54, 0.11, 11.22], [-6.03, 1.34, 11.62], [-8.48, 4.09, 11.62], [-5.19, 5.05, 12.43], [-9.33, 2.29, 12.43], [-6.91, 1.22, 13.54], [-7.6, 3.98, 13.54], [-6.07, 4.94, 14.35], [-8.44, 2.19, 14.35], [-5.11, 3.41, 14.74], [-9.4, 0.66, 14.74], [-7.72, 2.55, 16.08], [-6.8, 5.3, 16.08], [-9.4, 4.44, 17.43], [-5.11, 1.68, 17.43], [-8.44, 2.91, 17.81], [-6.07, 0.15, 17.81], [-7.6, 1.12, 18.63], [-6.91, 3.88, 18.63], [-9.33, 2.81, 19.74], [-5.19, 0.05, 19.75], [-8.47, 1.01, 20.49], [-6.03, 3.77, 20.56], [-7.55, 4.99, 20.94], [-6.99, 2.24, 20.96], [-5.36, 4.13, 22.3], [-9.3, 1.33, 22.21], [-7.0, 0.4, 23.9], [-7.59, 3.13, 23.72], [-6.08, 4.19, 24.06], [-8.57, 1.53, 23.89], [-5.15, 2.61, 24.68], [-9.26, 5.38, 24.9], [-4.7, 5.14, 7.28], [-0.15, 2.39, 7.28], [-3.76, 3.65, 8.09], [-1.08, 0.89, 8.09], [-2.57, 2.12, 8.09], [-2.28, 4.88, 8.09], [-0.5, 0.99, 9.88], [-4.35, 3.74, 9.89], [-2.14, 2.86, 11.22], [-2.7, 0.11, 11.22], [-1.19, 1.34, 11.62], [-3.64, 4.09, 11.62], [-0.35, 5.05, 12.43], [-4.49, 2.29, 12.43], [-2.07, 1.22, 13.54], [-2.77, 3.98, 13.54], [-1.23, 4.94, 14.35], [-3.61, 2.19, 14.35], [-0.27, 3.41, 14.74], [-4.56, 0.66, 14.74], [-2.88, 2.55, 16.08], [-1.96, 5.3, 16.08], [-4.56, 4.44, 17.43], [-0.27, 1.68, 17.43], [-3.61, 2.91, 17.81], [-1.23, 0.15, 17.81], [-2.77, 1.12, 18.63], [-2.07, 3.88, 18.63], [-4.49, 2.8, 19.75], [-0.34, 0.06, 19.74], [-3.66, 1.02, 20.6], [-1.21, 3.77, 20.52], [-2.69, 5.0, 20.94], [-2.15, 2.25, 20.95], [-0.44, 4.11, 22.26], [-4.33, 1.28, 22.35], [-2.26, 0.25, 23.79], [-2.65, 3.04, 23.84], [-1.18, 4.19, 23.97], [-3.68, 1.51, 24.17], [-0.14, 2.8, 24.78], [-4.57, 5.25, 24.9], [-14.38, 5.14, 7.28], [-9.82, 2.39, 7.28], [-13.44, 3.65, 8.09], [-10.76, 0.89, 8.09], [-12.24, 2.12, 8.09], [-11.96, 4.88, 8.09], [-10.17, 0.99, 9.88], [-14.02, 3.74, 9.89], [-11.81, 2.86, 11.22], [-12.37, 0.11, 11.22], [-10.87, 1.34, 11.62], [-13.32, 4.09, 11.62], [-10.02, 5.05, 12.43], [-14.17, 2.29, 12.43], [-11.75, 1.22, 13.54], [-12.44, 3.98, 13.54], [-10.91, 4.94, 14.35], [-13.28, 2.19, 14.35], [-9.95, 3.41, 14.74], [-14.24, 0.66, 14.74], [-12.55, 2.55, 16.08], [-11.63, 5.3, 16.08], [-14.24, 4.44, 17.43], [-9.95, 1.68, 17.43], [-13.28, 2.91, 17.81], [-10.91, 0.15, 17.81], [-12.44, 1.12, 18.63], [-11.75, 3.88, 18.63], [-14.17, 2.81, 19.73], [-10.03, 0.05, 19.72], [-13.3, 1.02, 20.53], [-10.85, 3.79, 20.6], [-12.37, 5.01, 20.94], [-11.84, 2.26, 20.97], [-10.18, 4.18, 22.32], [-14.06, 1.32, 22.3], [-11.93, 0.32, 23.93], [-12.31, 3.06, 23.81], [-10.87, 4.17, 24.17], [-13.4, 1.52, 24.03], [-9.9, 2.6, 24.77], [-0.04, 0.1, 24.97], [-2.59, 3.06, 37.4], [-13.47, 2.27, 37.41], [-4.09, 1.29, 36.62], [-0.46, 4.04, 36.61], [-1.04, 1.32, 36.43], [-4.67, 4.0, 36.43], [-2.56, 5.07, 35.7], [-13.45, 0.26, 35.71], [-0.76, 3.0, 34.49], [-4.38, 2.32, 34.49], [-2.27, 1.28, 33.63], [-13.15, 4.03, 33.63], [-13.75, 1.26, 33.44], [-2.85, 4.06, 33.43], [-0.71, 5.02, 32.58], [-4.36, 0.29, 32.59], [-13.4, 3.04, 31.45], [-2.53, 2.31, 31.42], [-0.39, 1.33, 30.62], [-3.99, 4.01, 30.4], [-4.59, 1.26, 30.45], [-1.0, 4.07, 30.36], [-13.38, 5.09, 29.63], [-2.49, 0.29, 29.44], [-4.34, 3.11, 28.13], [-0.8, 2.27, 28.32], [-5.76, 1.32, 27.71], [-2.21, 4.11, 27.38], [-2.79, 1.32, 27.17], [-13.79, 3.98, 27.6], [-4.41, 5.16, 26.58], [-0.6, 0.29, 26.59], [-9.84, 3.06, 37.4], [-6.21, 2.27, 37.41], [-11.35, 1.29, 36.62], [-7.72, 4.04, 36.61], [-8.3, 1.32, 36.43], [-11.93, 4.0, 36.43], [-9.82, 5.07, 35.7], [-6.19, 0.26, 35.71], [-8.01, 3.0, 34.49], [-11.64, 2.32, 34.49], [-9.52, 1.28, 33.63], [-5.89, 4.03, 33.63], [-6.49, 1.26, 33.44], [-10.11, 4.06, 33.43], [-7.97, 5.02, 32.58], [-11.61, 0.29, 32.59], [-6.08, 3.05, 31.4], [-9.71, 2.28, 31.44], [-7.57, 1.31, 30.52], [-11.24, 4.0, 30.67], [-11.87, 1.27, 30.41], [-8.17, 4.04, 30.45], [-6.1, 5.07, 29.45], [-9.7, 0.25, 29.66], [-11.7, 2.98, 28.41], [-7.97, 2.14, 28.12], [-13.12, 1.19, 27.62], [-9.54, 3.94, 27.95], [-10.21, 1.19, 27.58], [-6.58, 4.14, 27.23], [-11.62, 4.91, 26.68], [-8.45, 5.36, 26.43]], "largest_force_eV_per_A": 0.069}, "notes_on_the_results": {"warnings": ["The Fermi level has reached r²SCAN's own conduction band, whose carriers hold it back, so the barriers are less sure. The edges are read just behind the relaxed atoms."]}, "run_times": ["structure search with the learned potential PET-MAD and D3 (190 atoms): 479 s on 16 vCPUs (AMD EPYC).", "r²SCAN+rVV10 potentials and edges of a bulk crystal in our DFT code (14 atoms): 9 s on 16 vCPUs (Intel Xeon).", "HSE06 band edges of a bulk crystal in our DFT code (14 atoms): 10 s on 16 vCPUs (AMD EPYC).", "r²SCAN+rVV10 relaxation of a slab in our DFT code, 3 runs (64 to 190 atoms): 87 to 2,237 s each on 16 vCPUs (AMD EPYC, Intel Xeon).", "r²SCAN+rVV10 single point of a slab in our DFT code, 3 runs (64 to 190 atoms): 44 to 380 s each on 16 vCPUs (AMD EPYC)."]}